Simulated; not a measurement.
{"series": "Adsorption of butyl compounds, BuX, on amorphous Si₃N₄ with 4.3 NH₂ and 4.3 NH per nm²", "what_changes": "the head group X", "about": "These values are gathered from the members' own records, and the series may have further members that aren't given here. A pair of members is compared in the methods that have both. The methods disagree on it if two put it in opposite orders, each by more than any stated margin, and it's otherwise too close to tell if one is within that margin. Signs are counted likewise. A percentage is null where the mean size is within the margin. Agreement between methods doesn't show that they're right.", "quantities": [{"quantity": "adsorption energy, in eV", "methods_and_checks": ["Plane-wave PAW DFT, with one adsorbate in a periodic slab's cell. A learned potential proposed the poses, r²SCAN+rVV10 relaxed the best, and the other functionals took its lowest structure, which they relaxed again on metals and left as it was elsewhere, so another form may be lower in them. Each value is for the lowest structure found in which the adsorbate stays whole, counted from the clean slab and the free adsorbate, and is negative for binding. A member that reacted in every start, or in effect in its lowest structure, is missing. Reactions weren't searched for and no barrier was calculated, so a member with no remark on a lower product may be only metastable too. Members can also differ in their cell, as each one's coverage shows, and unlike surfaces in their slab's thickness and in how fully they're ended."], "members": [{"member": "BuNH2", "note": "0.9 per nm²; N bonded to the surface's Si at 1.89 Å, hydrogen-bonded, with 2 Si–N bonds of the slab opened; counted from a metastable form of the clean slab; its class is unchecked against measurements", "r²SCAN+rVV10": -1.02, "rev-vdW-DF2": -0.95, "RPBE-D3": -1.07, "HSE06-D3": -0.92, "ωB97M-V": -0.91}, {"member": "BuOH", "note": "0.9 per nm²; hydrogen-bonded; counted from a metastable form of the clean slab; its class is unchecked against measurements", "r²SCAN+rVV10": -1.01, "rev-vdW-DF2": -0.93, "RPBE-D3": -0.98, "HSE06-D3": -1.01, "ωB97M-V": -1.03}, {"member": "BuSH", "note": "0.9 per nm²; hydrogen-bonded; counted from a metastable form of the clean slab; its class is unchecked against measurements", "r²SCAN+rVV10": -0.77, "rev-vdW-DF2": -0.71, "RPBE-D3": -0.79, "HSE06-D3": -0.88, "ωB97M-V": -0.77}], "agreement": {"margin": 0.05, "all methods": {"on_each_member's_sign": {"agree": 3, "disagree": 0}, "on_each_pair's_order": {"agree": 1, "disagree": 1, "too_close_to_tell": 1}}, "rev-vdW-DF2 against r²SCAN+rVV10": {"on_each_member's_sign": {"agree": 3, "disagree": 0}, "on_each_pair's_order": {"agree": 2, "disagree": 0, "too_close_to_tell": 1}, "mean_difference": 0.07, "mean_absolute_difference_as_percent_of_the_mean_size": 7.5, "mean_absolute_difference_in_changes_between_members_as_percent_of_their_mean_size": 8.0}, "RPBE-D3 against r²SCAN+rVV10": {"on_each_member's_sign": {"agree": 3, "disagree": 0}, "on_each_pair's_order": {"agree": 2, "disagree": 0, "too_close_to_tell": 1}, "mean_difference": -0.0133, "mean_absolute_difference_as_percent_of_the_mean_size": 3.6, "mean_absolute_difference_in_changes_between_members_as_percent_of_their_mean_size": 32.0}, "HSE06-D3 against r²SCAN+rVV10": {"on_each_member's_sign": {"agree": 3, "disagree": 0}, "on_each_pair's_order": {"agree": 1, "disagree": 0, "too_close_to_tell": 2}, "mean_difference": -0.00333, "mean_absolute_difference_as_percent_of_the_mean_size": 7.5, "mean_absolute_difference_in_changes_between_members_as_percent_of_their_mean_size": 84.0}, "ωB97M-V against r²SCAN+rVV10": {"on_each_member's_sign": {"agree": 3, "disagree": 0}, "on_each_pair's_order": {"agree": 2, "disagree": 0, "too_close_to_tell": 1}, "mean_difference": 0.03, "mean_absolute_difference_as_percent_of_the_mean_size": 4.6, "mean_absolute_difference_in_changes_between_members_as_percent_of_their_mean_size": 52.0}}}]}